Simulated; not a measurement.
{"reaction": "Mo(CH2CHCH2)Cp(CO)2 + HCl → MoCpCl(CO)2 + CH3CHCH2", "what": "Protolysis in the gas: the Cl of HCl takes the place of CH2CHCH2 on Mo, and that leaves with its H.", "abbreviations": {"Cp": "cyclopentadienyl, C5H5", "CH2CHCH2": "allyl"}, "about": "One reaction of two uncharged molecules in the gas. The first is a precursor for atomic layer or chemical vapour deposition, a fragment of one or the product of its earlier exchanges, and the other a co-reactant, etchant, by-product or radical that it may meet. Such reactions run where doses overlap, and are only analogues of those on a surface. The reaction was listed by rule, so the same pair may react faster in another way, and its molecules may never have been made. Each is taken as a monomer, though some, such as BH3 and many of Al's, dimerise. Formulas show which atoms are joined, and no multiple bonds.", "method": {"program": "PySCF 2.15.1, in Gaussian basis sets with density fitting. Elements beyond Kr have scalar-relativistic core potentials, and lighter ones no relativity.", "search": "The learned potential OrbMol-v2 searched each molecule's shapes, conformers and spins. It sought the path from random guesses with the bonds half made, and by drawing the free molecules together, and followed each saddle down on both sides. Isomers of one complex are taken to interconvert freely.", "structures": "The lowest few forms of each molecule and the lowest path's saddles were relaxed in ωB97X-D3(BJ), in def2-TZVP with def2-SVP on C and H. So were that path's intermediates, and the reactants' complex and the deepest one where the potential binds them by over 34 kJ/mol, in one whole spin. That functional also gave the harmonic vibrations (by finite differences), the dipoles, the Mayer bond orders and the Hirshfeld charges, whose free atoms are spherical, spin-restricted Hartree–Fock ones.", "energies": "Single points on those structures in def2-TZVPD, with no counterpoise correction. ωB97M-V is the main method, and each molecule has the spin that is lowest in it. Open shells are unrestricted, and so is a singlet saddle, pair's complex or molecule with a partly filled d shell, where ωB97X-D3(BJ) finds that lower. Those states were tested for stability only in that functional, from which the others start. The d⁰ molecules of Cr, Ru and Os were tested too, unless a doubt says otherwise, but are taken as open shells only where all four functionals prefer that by 8 kJ/mol or more, since exact exchange favours it. Other singlet molecules are restricted and untested. r²SCAN has no exact exchange, and usually puts barriers too low. Spin–orbit coupling is left out, but for the levels of free O, OH and halogen atoms, which are from separate first-order PBE0 runs in our DFT code.", "thermal_terms": "Ideal gases at 1 bar, of rigid rotors with unscaled harmonic vibrations, each in one conformer. The entropy of modes under about 100 cm⁻¹ is damped by Grimme's formula. All the methods share these terms.", "rates": "Transition-state theory from the free reactants over each saddle, with Eckart's tunnelling. That is in series with their meeting, as hard spheres 5 Å across, and with the products' parting, by detailed balance with such a meeting (or for a single product, with its falling apart at kT/h). They're forward rates, in the limit of high pressure, with any complex in a steady state. An error of 10 kJ/mol changes one eightfold at 300 °C. The shared entropies' error can be tenfold too, and isn't in the spread."}, "known_errors": ["Against measurements on small molecules, ωB97M-V missed three of our five marks. Its reaction enthalpies are off by 7 kJ/mol on average (8%) in 27 cases with no transition metal, which passed, and by 20 (24%) in 14 with one, which missed. Its 16 rates of abstraction are off threefold on average, which passed. Its 12 other rates are off twentyfold, and their changes between like cases by 106%, which missed. The worst are its only two of transition metals: Ti(NMe2)4 with NH3 is ten million times too slow, for no known reason, and Fe(CO)4 with H2, which changes spin, 20,000 times too fast. Its 20 activation energies are off by 7 kJ/mol (42%), which missed. In that order CCSD(T), which lacks that Ti case, is off by 6%, 16%, elevenfold, eightfold and 21%. Four more cases have no calculated rate. Nearly all the rates are of silanes and germanes, and none is of Mo, W, Ru, Rh or Ir, nor of an exchange between centres, a silylation, an addition to an oxo or a transfer of O.", "In 47 random cases with a rate, most of them small, a separate search from other random starts gave one over ten times higher in 1 (2%), by 300,000 times, and over ten times lower in 2.", "DFT refines only the potential's lowest saddle for a stage, unless that fails. "], "molecules": {"Mo(CH2CHCH2)Cp(CO)2": {"spin": "singlet", "reacting_bonds": ["Mo–C 2.20 Å, order 0.59; summed over that group's 3 donor atoms, 1.98"], "charges_e": ["Mo +0.38"], "dipole_D": 3.95, "symmetry_number": 1}, "HCl": {"spin": "singlet", "reacting_bonds": ["H–Cl 1.28 Å, order 0.99"], "dipole_D": 1.26, "symmetry_number": 1}, "MoCpCl(CO)2": {"spin": "singlet", "other_spins_over_it_kJ_mol": {"triplet": {"ωB97M-V": 5.5, "PW6B95-D3(BJ)": 12.5, "PBE0-D3(BJ)": 7.4, "r²SCAN-D4": 6.7}}, "reacting_bonds": ["Mo–Cl 2.31 Å, order 0.99"], "charges_e": ["Mo +0.41"], "dipole_D": 5.04, "symmetry_number": 1}, "CH3CHCH2": {"spin": "singlet", "reacting_bonds": ["H–C 1.10 Å, order 0.96"], "dipole_D": 0.39, "symmetry_number": 1}}, "reaction_enthalpy_at_298_K_kJ_mol": {"ωB97M-V": 14.5, "PW6B95-D3(BJ)": 17.5, "PBE0-D3(BJ)": 26.5, "r²SCAN-D4": 18.1, "range": "12.0 kJ/mol, 63% of their mean size", "signs": "agree"}, "of_which_zero_point_kJ_mol": 4.4, "reaction_entropy_at_298_K_J_mol_K": 58.4, "ωB97M-V_reaction_free_energy_at_1_bar_kJ_mol": {"100 °C": -7.1, "200 °C": -12.5, "300 °C": -17.8, "400 °C": -22.8}, "paths": [{"whole_spin": "singlet", "tries": 296, "path": "The lowest found. A lower one may exist.", "stages": [{"saddle_between": "the reactants' complex and an intermediate that of the reacting bonds has only the old Mo–C and the new H–C, by descents on the potential, whose saddle is like this one", "imaginary_mode_cm-1": "466i", "enthalpy_over_the_free_reactants_at_298_K_kJ_mol": {"ωB97M-V": 75.0, "PW6B95-D3(BJ)": 76.2, "PBE0-D3(BJ)": 71.2, "r²SCAN-D4": 68.7, "range": "7.5 kJ/mol, 10% of their mean size", "signs": "agree"}, "of_which_zero_point_kJ_mol": 1.4, "entropy_at_298_K_J_mol_K": -144.0, "parting": ["Mo–C 2.17 Å, order 0.67; summed over that group's 3 donor atoms, 1.73", "H–Cl 1.86 Å, order 0.36"], "forming": ["Mo–Cl 3.59 Å, order 0.14", "H–C 1.28 Å, order 0.51"], "other_bonds_between_the_two": ["Mo–H 2.14 Å, order 0.19"], "charge_on_the_first_reactants_atoms_e": 0.47, "structure_Å": "Mo 0.00 0.00 0.00; C -0.58 2.25 0.59; H -1.21 2.80 -0.12; H -0.63 2.69 1.59; C 0.80 2.01 0.14; H 1.64 2.13 0.83; C 1.02 1.73 -1.22; H 2.04 1.57 -1.57; H 0.31 2.09 -1.97; C 0.12 -0.58 2.28; H -0.32 0.07 3.03; C 1.45 -0.55 1.77; H 2.25 0.10 2.12; C 1.55 -1.51 0.73; H 2.45 -1.76 0.16; C 0.27 -2.16 0.62; H 0.03 -2.98 -0.06; C -0.61 -1.58 1.58; H -1.66 -1.80 1.74; C -1.82 -0.14 -0.84; O -2.83 -0.28 -1.35; C 0.48 -0.52 -1.83; O 0.77 -0.87 -2.89; Cl -2.90 0.86 1.92; H -1.39 1.32 0.94"}, {"saddle_between": "an intermediate that of the reacting bonds has only the old Mo–C and the new H–C and the products' complex, by descents on the potential, whose saddle is like this one", "imaginary_mode_cm-1": "62i", "enthalpy_over_the_free_reactants_at_298_K_kJ_mol": {"ωB97M-V": 81.3, "PW6B95-D3(BJ)": 86.7, "PBE0-D3(BJ)": 88.8, "r²SCAN-D4": 89.5, "range": "8.2 kJ/mol, 9% of their mean size", "signs": "agree"}, "of_which_zero_point_kJ_mol": 10.2, "entropy_at_298_K_J_mol_K": -142.7, "parting": ["Mo–C 2.17 Å, order 0.71; summed over that group's 3 donor atoms, 1.57", "H–Cl 2.27 Å, order 0.15"], "forming": ["Mo–Cl 3.48 Å, order 0.16", "H–C 1.16 Å, order 0.72"], "other_bonds_between_the_two": ["Mo–H 2.06 Å, order 0.20", "C–Cl 2.73 Å, order 0.14"], "charge_on_the_first_reactants_atoms_e": 0.54, "structure_Å": "Mo 0.00 0.00 0.00; C -0.65 2.39 0.25; H -0.99 2.93 -0.65; H -0.94 2.92 1.17; C 0.79 2.02 0.21; H 1.41 2.18 1.09; C 1.35 1.63 -1.02; H 2.41 1.38 -1.07; H 0.90 1.98 -1.95; C -0.01 -0.61 2.30; H -0.55 -0.01 3.03; C 1.33 -0.45 1.87; H 2.06 0.25 2.29; C 1.59 -1.39 0.82; H 2.54 -1.55 0.32; C 0.38 -2.14 0.62; H 0.25 -2.96 -0.08; C -0.60 -1.65 1.53; H -1.64 -1.95 1.62; C -1.88 -0.44 -0.78; O -2.76 -0.81 -1.39; C 0.48 -0.45 -1.82; O 0.80 -0.80 -2.87; Cl -3.11 0.54 1.45; H -1.37 1.49 0.35"}], "lowest_complexes_found": [{"what": "the products' complex", "enthalpy_over_the_free_reactants_at_298_K_kJ_mol": {"ωB97M-V": -79.7, "PW6B95-D3(BJ)": -76.6, "PBE0-D3(BJ)": -71.4, "r²SCAN-D4": -73.4, "range": "8.3 kJ/mol, 11% of their mean size", "signs": "agree"}, "entropy_at_298_K_J_mol_K": -140.1, "parting": ["Mo–C 2.27 Å, order 0.67; summed over that group's 3 donor atoms, 1.34", "H–Cl 4.82 Å, order 0.00"], "forming": ["Mo–Cl 2.48 Å, order 0.90", "H–C 1.10 Å, order 0.97"], "charge_on_the_first_reactants_atoms_e": 0.29}, {"what": "an intermediate that of the reacting bonds has only the old Mo–C and the new H–C", "enthalpy_over_the_free_reactants_at_298_K_kJ_mol": {"ωB97M-V": 81.8, "PW6B95-D3(BJ)": 86.7, "PBE0-D3(BJ)": 86.7, "r²SCAN-D4": 86.9, "range": "5.1 kJ/mol, 6% of their mean size", "signs": "agree"}, "entropy_at_298_K_J_mol_K": -130.0, "parting": ["Mo–C 2.16 Å, order 0.70; summed over that group's 3 donor atoms, 1.64", "H–Cl 2.13 Å, order 0.23"], "forming": ["Mo–Cl 3.57 Å, order 0.15", "H–C 1.19 Å, order 0.66"], "other_bonds_between_the_two": ["Mo–H 2.06 Å, order 0.22"], "charge_on_the_first_reactants_atoms_e": 0.56}]}], "rates": {"°C": [100, 200, 300, 400], "log10_rate_constant_cm3_per_molecule_and_s": {"ωB97M-V": [-25.3, -22.8, -21.1, -19.9], "PW6B95-D3(BJ)": [-26.0, -23.3, -21.5, -20.3], "PBE0-D3(BJ)": [-26.3, -23.5, -21.7, -20.4], "r²SCAN-D4": [-26.4, -23.6, -21.8, -20.4], "range": [1.1, 0.8, 0.7, 0.5]}, "ωB97M-V_log10_chance_per_collision": [-15.9, -13.4, -11.8, -10.7], "ωB97M-V_limited_at_300_°C_by": "a saddle"}, "run_times": ["search over shapes, conformers and spins, with the learned potential OrbMol-v2, 4 runs (2 to 23 atoms): 10 to 249 s each on 4 vCPUs (AMD EPYC).", "ωB97X-D3(BJ) relaxations and vibrations, and single points in four functionals, in PySCF, 2 runs (16 to 23 atoms): 2,942 to 6,426 s each on 8 vCPUs (Intel Xeon).", "ωB97X-D3(BJ) relaxations and vibrations, and single points in four functionals, in PySCF, 2 runs (2 to 9 atoms): 8 to 117 s each on 4 vCPUs (AMD EPYC).", "search for a reaction's path, with the learned potential OrbMol-v2, 2 runs (25 atoms): 1,513 to 1,640 s each on 16 vCPUs (AMD EPYC, Intel Xeon).", "ωB97X-D3(BJ) saddle search and vibrations, and single points in four functionals, in PySCF, 2 runs (25 atoms): 3,096 to 3,227 s each on 16 vCPUs (AMD EPYC).", "ωB97X-D3(BJ) relaxation of a complex, its vibrations, and single points in four functionals, in PySCF, 2 runs (25 atoms): 5,517 to 5,988 s each on 16 vCPUs (AMD EPYC, Intel Xeon)."]}